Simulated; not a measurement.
{"subject": "Diffusion of B as an interstitial along the coincidence interface of tetragonal WSi2(110) with Ti-terminated TiN(111)", "series": ["Interstitials diffusing along the coincidence interface of tetragonal WSi2(110) with Ti-terminated TiN(111), in which the moving element changes", "Diffusion of B as an interstitial along interfaces of WSi2 (C11b), in which the liner or cap changes"], "method": "Plane-wave PAW r²SCAN, at a cutoff of 510 eV, with no spin–orbit coupling, zero-point energy, tunnelling or entropy. The periodic cell has 135 sites and one defect, 9.0 Å from its images. Its size is fixed, as are the atoms at its second interface, 13.6 Å away through the WSi2 and 9.6 Å on the other side. The perfect crystal's cell has 81 sites, and meshes that are about as dense. The perfect crystal's lowest form was also relaxed in r²SCAN in a cell of 432 sites. That changes its lowest energy by -0.40 eV in r²SCAN, -0.30 eV in PBEsol and -0.27 eV in RPBE, and the segregation energies count from there. The perfect crystal's barriers are still the smaller cell's. A learned potential proposed the defect's forms and the hops between them, some of several atoms at once, from 4.5 Å into the WSi2, where heights are negative, to 1.0 Å beyond the interface. The guest wasn't tried on the sites of the TiN or inside that, where it may lie lower. An optimiser of ours then relaxed on r²SCAN's forces the forms that might be lowest, and the forms and saddles of the lowest routes, aiming at 0.03 eV/Å, on 6 k-points and with a Gaussian smearing of 0.25 eV. Those runs had no spin. Hops in which atoms pass from site to site in a ring round the cell, or that take an antisite about half its width from the rest of the defect, were left out. Each relaxed hop was traced from end to end, in steps that move no atom by more than about 1 Å, so a short one may have no points but its ends and its top. No frequencies were calculated. Each energy is a single point on 35 k-points, with a search for lower electronic states, extrapolated from a smearing of 0.15 eV. There the program solves a few k-points and interpolates to the rest, and the search's trials take a coarser mesh. The other methods are such single points on r²SCAN's deciding structures, on 35 k-points, scaled to their own volume of WSi2: PBEsol (480 eV, lengths × 0.9988) and RPBE (480 eV, lengths × 1.011). Lengths, charges and moments are r²SCAN's. A route is a chain of hops that carries B on without end, at least partly along the named direction, and its migration barrier is its highest point over that defect's lowest form. Each migration barrier counts from the lowest state in its own cell, so where the interface binds the mover it can have a higher one than the crystal and still carry more.", "known_errors": "In random cases without a gap, a second search, twice as hard and on another potential, changed the easiest direction's value by 0.03 eV on average (2% of the mean value), and by over 0.1 eV in 4 of 32, and the other direction's by 0.02 eV on average (1% of the mean value), and by over 0.1 eV in 3 of 32. In tests, mostly of metals' grain boundaries, a new search in a cell of about twice the area changed the easiest direction's value by 0.15 eV on average (8% of the mean value), and by over 0.1 eV in 7 of 12, and the other direction's by 0.13 eV on average (6% of the mean value), and by over 0.1 eV in 3 of 11. One ordered boundary or interface at 0 K isn't a real one, which is more disordered and has many routes. In MoSi2 and WSi2 a defect's energy can converge slowly with the cell's size. So a weak binding's sign may differ at a lower coverage. ", "lab_check": "This sort missed its lab check, of activation energies along wires' interfaces. Differences between liners or caps were off by 0.39 eV, or 128% of their measured size. Real liners and caps are often amorphous, and ours are crystals.", "clean_interface": {"method": "r²SCAN", "surface_cells_of_wire_and_partner": [4, 9], "angle_between_their_shortest_lattice_vectors_deg": 0.2, "wire_strain_percent": 0, "partner_principal_strains_percent": [1.2, 0.4], "wire_thickness_A": 13.6, "partner_thickness_A": 9.6, "wire_atoms_in_a_full_layer": 12, "wire_atoms_added_at_the_interface": 0, "wires_outer_layers": [{"atoms": 12, "spacing_from_the_partners_first_layer_A": 2.34}], "pairs_across_the_interface": {"Si-N": {"shortest_A": 3.49}, "Si-Ti": {"shortest_A": 2.46, "within_3.25_A": {"pairs_per_nm2": 19.7, "mean_A": 2.66}}, "W-N": {"shortest_A": 3.62}, "W-Ti": {"shortest_A": 2.55, "within_3.86_A": {"pairs_per_nm2": 26.8, "mean_A": 3.32}}}, "work_of_separation_J_m2": 4.49, "work_of_parting_one_layer_within_the_wire_J_m2": 4.3, "found_by": "learned potentials' searches over translations and the number of the wire's formula units, with the lowest forms relaxed in r²SCAN. The orientation and termination were chosen, and the interface was kept sharp."}, "in_the_perfect_crystal": [{"defect": "B as an interstitial", "searched": {"PET-MAD": {"starts": 30, "forms": 3, "paths": 25}, "r²SCAN": {"forms": 2, "paths": 1}}, "forms": [{"form": "A", "B": {"neighbours_A": {"Si": [1.99, 1.99, 1.99, 1.99], "W": [2.49, 2.49, 2.49, 2.49]}, "next_atom_beyond_those_A": 3.63, "Voronoi_volume_A3": 8.9, "Bader_charge_e": -2.37}, "over_the_lowest_form_eV": {"r²SCAN": 0.0}}, {"form": "B", "B": {"neighbours_A": {"W": [1.93, 1.93], "Si": [2.1, 2.1, 2.11, 2.11]}, "next_atom_beyond_those_A": 3.1, "Voronoi_volume_A3": 8.6, "Bader_charge_e": -1.87}, "over_the_lowest_form_eV": {"r²SCAN": 1.1}}], "main_hops": [{"hop": 1, "between_forms": ["A", "B"], "atoms_that_move_A": [["B", 1.95]], "B_at_the_top": {"neighbours_A": {"Si": [1.94, 1.94], "W": [2.05, 2.05]}, "next_atom_beyond_those_A": 2.45, "Voronoi_volume_A3": 9.1, "Bader_charge_e": -1.69}, "top_over_its_two_ends_eV": {"r²SCAN": [1.72, 0.62]}, "top_over_the_lowest_form_eV": {"r²SCAN": 1.72}}], "lowest_route_in_any_direction": {"hops_in_a_repeat": 4, "repeat_A": 7.8, "highest_hop": 1, "migration_barrier_eV": {"r²SCAN": 1.72, "PBEsol": 1.54, "RPBE": 1.38}}}], "at_the_interface": [{"defect": "B as an interstitial", "searched": {"PET-MAD": {"starts": 139, "forms": 30, "paths": 277}, "r²SCAN": {"forms": 5, "paths": 5, "further_tops_looked_at": 3}}, "forms": [{"form": "A", "B": {"height_A": -0.22, "neighbours_A": {"Si": [1.89, 1.95], "Ti": [2.13, 2.27, 2.33], "W": [2.45, 2.47]}, "next_atom_beyond_those_A": 3.03, "Voronoi_volume_A3": 9.7, "Bader_charge_e": -2.31}, "over_the_lowest_form_eV": {"r²SCAN": 0.0}}, {"form": "B", "B": {"height_A": -0.14, "neighbours_A": {"Si": [1.89, 2.0], "Ti": [2.07, 2.25, 2.25], "W": [2.47, 2.47]}, "next_atom_beyond_those_A": 2.99, "Voronoi_volume_A3": 9.5, "Bader_charge_e": -2.23}, "over_the_lowest_form_eV": {"r²SCAN": 0.58}}, {"form": "C", "B": {"height_A": -0.15, "neighbours_A": {"Si": [1.9, 1.99], "Ti": [2.1, 2.25, 2.41], "W": [2.2]}, "next_atom_beyond_those_A": 2.87, "Voronoi_volume_A3": 9.8, "Bader_charge_e": -2.06}, "over_the_lowest_form_eV": {"r²SCAN": 0.88}}, {"form": "D", "B": {"height_A": 0.01, "neighbours_A": {"Si": [1.95, 2.08], "Ti": [2.06, 2.08], "W": [2.07]}, "next_atom_beyond_those_A": 2.43, "Voronoi_volume_A3": 9.5, "Bader_charge_e": -1.98}, "over_the_lowest_form_eV": {"r²SCAN": 1.12}}], "main_hops": [{"hop": 1, "between_forms": ["A", "B"], "atoms_that_move_A": [["B", 2.62]], "B_at_the_top": {"height_A": -0.04, "neighbours_A": {"Si": [1.94, 2.12], "Ti": [2.03, 2.11], "W": [2.1]}, "next_atom_beyond_those_A": 2.54, "Voronoi_volume_A3": 9.7, "Bader_charge_e": -1.85}, "top_over_its_two_ends_eV": {"r²SCAN": [1.29, 0.72]}, "top_over_the_lowest_form_eV": {"r²SCAN": 1.29}}, {"hop": 2, "between_forms": ["D", "C"], "atoms_that_move_A": [["B", 1.02]], "B_at_the_top": {"height_A": -0.01, "neighbours_A": {"Si": [1.9, 2.44], "Ti": [2.05, 2.19, 2.28], "W": [2.07]}, "next_atom_beyond_those_A": 2.59, "Voronoi_volume_A3": 9.7, "Bader_charge_e": -1.77}, "top_over_its_two_ends_eV": {"r²SCAN": [0.19, 0.43]}, "top_over_the_lowest_form_eV": {"r²SCAN": 1.3}}, {"hop": 3, "between_forms": ["B", "C"], "atoms_that_move_A": [["B", 2.7]], "B_at_the_top": {"height_A": -0.14, "neighbours_A": {"Si": [1.85, 2.25], "Ti": [2.0, 2.25], "W": [2.17]}, "next_atom_beyond_those_A": 2.7, "Voronoi_volume_A3": 10.2, "Bader_charge_e": -1.74}, "top_over_its_two_ends_eV": {"r²SCAN": [1.6, 1.3]}, "top_over_the_lowest_form_eV": {"r²SCAN": 2.18}}, {"hop": 4, "between_forms": ["A", "D"], "atoms_that_move_A": [["B", 2.8]], "B_at_the_top": {"height_A": -0.13, "neighbours_A": {"Si": [1.84, 2.14], "Ti": [1.97, 2.25], "W": [2.26]}, "next_atom_beyond_those_A": 2.74, "Voronoi_volume_A3": 10.2, "Bader_charge_e": -1.84}, "top_over_its_two_ends_eV": {"r²SCAN": [2.57, 1.45]}, "top_over_the_lowest_form_eV": {"r²SCAN": 2.57}}], "lowest_route_along_[-111]": {"hops_in_a_repeat": 4, "repeat_A": {"[-111]": 4.46, "the normal to [-111]": 7.85}, "highest_hop": 4, "migration_barrier_eV": {"r²SCAN": 2.57, "PBEsol": 2.42, "RPBE": 2.32}}, "lowest_route_along_the_normal_to_[-111]": {"hops_in_a_repeat": 4, "repeat_A": {"[-111]": 4.46, "the normal to [-111]": 7.85}, "highest_hop": 4, "migration_barrier_eV": {"r²SCAN": 2.57, "PBEsol": 2.42, "RPBE": 2.32}}}], "result": {"in the perfect crystal": {"migration_barrier_eV": {"r²SCAN": 1.72, "PBEsol": 1.54, "RPBE": 1.38}}, "along [-111]": {"migration_barrier_eV": {"r²SCAN": 2.57, "PBEsol": 2.42, "RPBE": 2.32}}, "along the normal to [-111]": {"migration_barrier_eV": {"r²SCAN": 2.57, "PBEsol": 2.42, "RPBE": 2.32}}, "segregation_energy_eV_negative_if_bound": {"r²SCAN": -2.19, "PBEsol": -2.13, "RPBE": -2.12}, "easiest_top_over_the_lowest_state_in_the_perfect_crystal_eV": {"r²SCAN": 0.39, "PBEsol": 0.29, "RPBE": 0.2}, "easiest_direction_less_the_perfect_crystal_eV": {"r²SCAN": 0.85, "PBEsol": 0.88, "RPBE": 0.93}, "agreement": "The methods agree on the sign. In r²SCAN, PBEsol and RPBE the migration barrier is higher along the interface. They span 0.08 eV, or 9% of the largest.", "with_the_segregation_energy_counted": {"about": "That difference plus the segregation energy is the change in the activation energy of the flux that this defect carries, while it's dilute and in equilibrium with the perfect crystal. A strongly bound one soon fills its sites, and then gains less. Another defect may carry more.", "easiest_direction_less_the_perfect_crystal_eV": {"r²SCAN": -1.33, "PBEsol": -1.25, "RPBE": -1.18}, "agreement": "The methods agree on the sign. In r²SCAN, PBEsol and RPBE that flux has a lower activation energy along the interface. They span 0.15 eV, or 11% of the largest."}, "log10_rates": {"about": "The common logarithm of (kT/h) exp(−E/kT), per second, with that migration barrier as E. The prefactor is assumed, and entropies and correlation are left out, so it may be off by a few powers of ten. It's for a defect that is already there.", "at_100_C": {"easiest direction": {"r²SCAN": -21.8, "PBEsol": -19.8, "RPBE": -18.4, "spread": 3.4}, "perfect crystal": {"r²SCAN": -10.3, "PBEsol": -7.9, "RPBE": -5.7, "spread": 4.6}}, "at_400_C": {"easiest direction": {"r²SCAN": -6.1, "PBEsol": -5.0, "RPBE": -4.2, "spread": 1.9}, "perfect crystal": {"r²SCAN": 0.3, "PBEsol": 1.6, "RPBE": 2.8, "spread": 2.5}}}}, "structures": {"of": "B as an interstitial, at the interface, relaxed in r²SCAN", "cell_A": [[9.0291, 0.0, 0.0], [4.4596, 7.8509, 0.0], [1.1133, 0.648, 23.2139]], "interface_at_z_A": 11.61, "symbols": "W Si Si W Si Si W Si Si W Si Si N N N N N N N N N Ti Ti Ti Ti Ti Ti Ti Ti Ti W Si Si W Si Si W Si Si W Si Si W Si Si W Si Si W Si Si W Si Si W Si Si W Si Si W Si Si W Si Si W Si Si W Si Si W Si Si W Si Si W Si Si W Si Si W Si Si W Si Si Ti Ti Ti Ti Ti Ti Ti Ti Ti N N N N N N N N N Ti Ti Ti Ti Ti Ti Ti Ti Ti N N N N N N N N N Ti Ti Ti Ti Ti Ti Ti Ti Ti B", "lowest_form_A": [[2.15, 1.26, 22.36], [4.37, 2.55, 22.5], [11.16, 3.83, 22.22], [6.65, 1.26, 22.34], [8.94, 2.5, 22.19], [6.61, 3.85, 22.22], [4.37, 5.17, 22.34], [6.58, 6.55, 22.19], [13.4, 7.81, 22.52], [8.89, 5.18, 22.28], [11.2, 6.52, 22.19], [8.84, 7.82, 22.22], [10.4, 6.06, 18.76], [7.42, 0.82, 18.83], [8.9, 3.42, 18.77], [4.37, 6.05, 18.83], [1.39, 0.82, 18.82], [2.88, 3.44, 18.83], [7.36, 6.06, 18.77], [4.41, 0.82, 18.83], [5.9, 3.44, 18.82], [8.89, 5.18, 19.73], [10.36, 7.77, 19.97], [7.42, 2.59, 19.98], [11.87, 5.18, 19.97], [13.38, 7.79, 20.06], [10.4, 2.57, 19.94], [5.91, 5.18, 19.98], [7.37, 7.78, 19.94], [4.42, 2.57, 20.03], [6.6, 6.5, 1.34], [8.85, 7.81, 1.33], [2.11, 1.26, 1.38], [11.1, 6.5, 1.36], [13.38, 7.83, 1.39], [6.64, 1.27, 1.33], [4.39, 2.59, 1.37], [6.63, 3.89, 1.29], [4.36, 5.19, 1.33], [8.88, 2.58, 1.34], [11.13, 3.89, 1.33], [8.86, 5.19, 1.28], [7.71, 4.55, 3.6], [9.96, 5.86, 3.61], [7.69, 7.16, 3.6], [3.2, 4.56, 3.61], [5.46, 5.86, 3.6], [12.2, 7.17, 3.61], [5.48, 0.63, 3.61], [7.74, 1.95, 3.6], [5.46, 3.24, 3.62], [0.97, 0.63, 3.62], [3.23, 1.95, 3.62], [9.97, 3.25, 3.6], [8.83, 2.6, 5.87], [11.09, 3.92, 5.88], [8.79, 5.21, 5.87], [4.31, 2.6, 5.88], [6.57, 3.92, 5.86], [4.28, 5.21, 5.88], [11.05, 6.53, 5.86], [13.32, 7.84, 5.87], [6.57, 1.29, 5.87], [6.54, 6.53, 5.87], [8.79, 7.84, 5.86], [2.06, 1.3, 5.87], [0.92, 0.66, 8.13], [3.15, 1.97, 8.17], [9.93, 3.26, 8.17], [5.41, 0.66, 8.12], [7.68, 1.97, 8.12], [5.39, 3.29, 8.17], [3.14, 4.58, 8.14], [5.4, 5.87, 8.15], [12.13, 7.18, 8.09], [7.65, 4.57, 8.12], [9.92, 5.9, 8.1], [7.64, 7.19, 8.15], [6.54, 6.52, 10.38], [8.8, 7.82, 10.52], [1.98, 1.26, 10.53], [11.04, 6.56, 10.33], [13.36, 7.69, 10.19], [6.34, 1.52, 10.27], [4.17, 2.65, 10.39], [6.56, 3.95, 10.56], [4.25, 5.24, 10.53], [8.75, 2.6, 10.37], [10.97, 4.0, 10.51], [8.8, 5.24, 10.21], [4.49, 2.55, 12.95], [5.9, 5.18, 12.8], [7.41, 7.83, 12.79], [7.47, 2.52, 12.81], [8.94, 5.16, 12.7], [10.46, 7.8, 12.79], [10.52, 2.58, 12.76], [11.94, 5.13, 12.79], [13.5, 7.8, 12.78], [5.99, 1.66, 13.96], [7.44, 4.31, 13.92], [8.92, 6.91, 13.91], [8.98, 1.69, 13.94], [10.45, 4.3, 13.93], [11.95, 6.91, 13.94], [2.95, 1.69, 13.97], [4.43, 4.31, 13.96], [5.95, 6.9, 13.95], [4.45, 0.8, 15.16], [5.95, 3.43, 15.16], [7.43, 6.04, 15.09], [7.46, 0.8, 15.17], [8.95, 3.44, 15.09], [10.42, 6.04, 15.09], [1.45, 0.82, 15.15], [2.92, 3.44, 15.15], [4.42, 6.03, 15.15], [10.42, 7.79, 16.38], [7.44, 2.54, 16.38], [8.92, 5.17, 16.34], [13.42, 7.79, 16.38], [10.44, 2.55, 16.37], [11.93, 5.18, 16.37], [7.39, 7.8, 16.38], [4.43, 2.56, 16.4], [5.9, 5.18, 16.38], [8.9, 6.94, 17.57], [5.91, 1.69, 17.66], [7.39, 4.29, 17.57], [11.9, 6.92, 17.62], [8.93, 1.69, 17.62], [10.44, 4.3, 17.58], [5.88, 6.92, 17.62], [2.92, 1.69, 17.65], [4.39, 4.3, 17.66], [12.08, 8.53, 11.38]], "top_of_the_easiest_route_A": [[2.15, 1.26, 22.36], [4.37, 2.55, 22.5], [11.16, 3.83, 22.22], [6.65, 1.26, 22.34], [8.94, 2.5, 22.19], [6.61, 3.85, 22.22], [4.37, 5.17, 22.34], [6.58, 6.55, 22.19], [13.4, 7.81, 22.52], [8.89, 5.18, 22.28], [11.2, 6.52, 22.19], [8.84, 7.82, 22.22], [10.4, 6.06, 18.76], [7.42, 0.82, 18.83], [8.9, 3.42, 18.77], [4.37, 6.05, 18.83], [1.39, 0.82, 18.82], [2.88, 3.44, 18.83], [7.36, 6.06, 18.77], [4.41, 0.82, 18.83], [5.9, 3.44, 18.82], [8.89, 5.18, 19.73], [10.36, 7.77, 19.97], [7.42, 2.59, 19.98], [11.87, 5.18, 19.97], [13.38, 7.79, 20.06], [10.4, 2.57, 19.94], [5.91, 5.18, 19.98], [7.37, 7.78, 19.94], [4.42, 2.57, 20.03], [6.66, 6.54, 1.33], [8.9, 7.85, 1.33], [2.16, 1.3, 1.38], [11.16, 6.54, 1.37], [13.44, 7.87, 1.39], [6.7, 1.32, 1.31], [4.44, 2.63, 1.35], [6.68, 3.93, 1.29], [4.41, 5.24, 1.32], [8.94, 2.62, 1.33], [11.19, 3.93, 1.32], [8.92, 5.24, 1.27], [7.82, 4.64, 3.59], [10.07, 5.94, 3.61], [7.8, 7.24, 3.59], [3.31, 4.64, 3.6], [5.57, 5.94, 3.6], [12.31, 7.24, 3.6], [5.59, 0.71, 3.59], [7.85, 2.03, 3.58], [5.57, 3.33, 3.6], [1.08, 0.71, 3.61], [3.34, 2.03, 3.61], [10.08, 3.33, 3.57], [9.01, 2.73, 5.82], [11.26, 4.04, 5.87], [8.96, 5.33, 5.85], [4.48, 2.73, 5.86], [6.73, 4.04, 5.84], [4.45, 5.33, 5.87], [11.22, 6.64, 5.85], [13.48, 7.96, 5.87], [6.73, 1.41, 5.84], [6.7, 6.65, 5.86], [8.95, 7.96, 5.85], [2.23, 1.41, 5.86], [1.14, 0.81, 8.11], [3.38, 2.11, 8.19], [10.16, 3.43, 8.13], [5.63, 0.81, 8.06], [7.96, 2.13, 7.98], [5.6, 3.45, 8.11], [3.35, 4.74, 8.13], [5.6, 6.04, 8.17], [12.34, 7.34, 8.12], [7.86, 4.73, 8.1], [10.13, 6.06, 8.1], [7.85, 7.35, 8.15], [6.73, 6.71, 10.38], [8.96, 8.06, 10.64], [2.28, 1.46, 10.57], [11.22, 6.74, 10.36], [13.49, 8.07, 10.25], [6.83, 1.81, 9.99], [4.55, 2.87, 10.36], [6.86, 4.18, 10.52], [4.42, 5.49, 10.53], [9.04, 2.81, 10.31], [11.25, 4.11, 10.46], [9.03, 5.45, 10.24], [4.35, 2.33, 12.89], [5.8, 5.05, 12.75], [7.27, 7.73, 12.85], [7.28, 2.46, 12.71], [8.77, 5.06, 12.72], [10.31, 7.61, 13.06], [10.35, 2.51, 12.78], [11.9, 5.08, 12.79], [13.3, 7.69, 12.71], [5.86, 1.59, 14.05], [7.32, 4.22, 13.93], [8.75, 6.8, 13.98], [8.85, 1.61, 13.9], [10.36, 4.23, 13.9], [11.88, 6.82, 13.99], [2.82, 1.61, 14.0], [4.34, 4.19, 13.94], [5.8, 6.84, 13.93], [4.33, 0.74, 15.22], [5.86, 3.36, 15.14], [7.31, 5.98, 15.12], [7.4, 0.77, 15.18], [8.85, 3.38, 15.07], [10.35, 5.94, 15.15], [1.34, 0.76, 15.13], [2.83, 3.36, 15.14], [4.33, 5.98, 15.14], [10.36, 7.75, 16.4], [7.38, 2.51, 16.38], [8.85, 5.12, 16.35], [13.36, 7.75, 16.39], [10.38, 2.51, 16.37], [11.89, 5.13, 16.38], [7.31, 7.75, 16.39], [4.37, 2.52, 16.41], [5.84, 5.13, 16.38], [8.87, 6.92, 17.59], [5.89, 1.67, 17.67], [7.36, 4.27, 17.57], [11.87, 6.9, 17.63], [8.91, 1.68, 17.62], [10.41, 4.28, 17.58], [5.86, 6.91, 17.61], [2.89, 1.68, 17.65], [4.37, 4.28, 17.66], [10.84, 8.67, 11.48]]}, "run_times": ["search for forms and paths on the learned potential PET-MAD (136 atoms): 1,933 s on 16 vCPUs (Intel Xeon).", "r²SCAN relaxations of forms, paths and saddles in the DFT code, 6 runs (136 atoms): 16 to 118 s each on one H100.", "force constants on the learned potential PET-MAD, from which DFT's optimiser starts, 5 runs (136 atoms): 40 to 88 s each on 8 vCPUs (AMD EPYC, Intel Xeon).", "search for forms and paths on the learned potential PET-MAD, 9 runs (82 to 136 atoms): 4 to 663 s each on 8 vCPUs (AMD EPYC, Intel Xeon).", "r²SCAN single point, with a search for lower electronic states, in the DFT code, 10 runs (136 to 433 atoms): 37 to 52 s each on one H100.", "PBEsol stresses of the perfect crystal, for its lattice, in the DFT code (3 atoms): 22 s on 16 vCPUs (AMD EPYC).", "PBEsol single point, with a search for lower electronic states, in the DFT code, 4 runs (136 to 433 atoms): 20 to 29 s each on one H100.", "RPBE stresses of the perfect crystal, for its lattice, in the DFT code (3 atoms): 25 s on 16 vCPUs (AMD EPYC).", "RPBE single point, with a search for lower electronic states, in the DFT code, 4 runs (136 to 433 atoms): 22 to 31 s each on one H100.", "r²SCAN single point, with a search for lower electronic states, in the DFT code (135 atoms): 47 s on one H200.", "PBEsol single point, with a search for lower electronic states, in the DFT code (135 atoms): 23 s on one H200.", "RPBE single point, with a search for lower electronic states, in the DFT code (135 atoms): 27 s on one H200.", "r²SCAN relaxations of forms, paths and saddles in the DFT code, 3 runs (82 atoms): 153 to 402 s each on 8 vCPUs (AMD EPYC 9755, Intel Xeon 6975P-C).", "r²SCAN single point, with a search for lower electronic states, in the DFT code, 6 runs (81 to 82 atoms): 194 to 727 s each on 8 vCPUs (AMD EPYC, AMD EPYC 9755).", "PBEsol single point, with a search for lower electronic states, in the DFT code, 5 runs (81 to 82 atoms): 87 to 307 s each on 8 vCPUs (AMD EPYC, AMD EPYC 9755, Intel Xeon 6975P-C).", "RPBE single point, with a search for lower electronic states, in the DFT code, 5 runs (81 to 82 atoms): 109 to 193 s each on 8 vCPUs (AMD EPYC, AMD EPYC 9755).", "r²SCAN relaxation (82 atoms): 47 s on 8 vCPUs (AMD EPYC).", "r²SCAN relaxation (433 atoms): 16 s on one H100."]}